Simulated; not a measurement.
{"formula": "Rb2ZrAt6", "space_group": "Fm-3m", "property": "band gap", "method": {"name": "HSE06, without phonons or spin–orbit coupling, but for the values that name the coupling", "program": "dft", "known_error": "We have no test against measurement on compounds of Po or At, and in our tests on 56 of Tl, Pb or Bi, HSE06 without spin–orbit coupling missed the measured gap by 0.5 eV on average, and was usually too wide."}, "notes": ["The change that spin–orbit coupling makes to the gap is from HSE06 made self-consistent with it.", "In our tests on 16 gaps under 4 eV, HSE06 with the coupling was 0.2 eV narrower than measured on average, and it can be 1 eV narrower in an ionic crystal.", "The remaining notes are on the crystal's structure and ground state.", "Nearly all the compounds of At from which the hull is built are copies of like elements' compounds, so a missing competing phase is likelier than usual.", "Spin–orbit coupling, left out unless a result names it, is strong in At. In our r²SCAN tests it raised four astatides' formation energies by 0.2 eV per At atom, lowered KAtF₄'s by as much, and narrowed the astatides' gaps by up to 0.9 eV."], "values": {"band_gap_eV": 2.09, "gap_type": "indirect, but nearly direct", "valence_top_at": "Γ", "conduction_bottom_at": "X", "least_direct_gap_eV": 2.1, "least_direct_gap_at": "Γ", "band_gap_with_spin_orbit_eV": 1.5, "gap_type_with_spin_orbit": "direct, or nearly so", "least_direct_gap_with_spin_orbit_eV": 1.5}, "structure": {"cell": {"a": 11.788}, "sites": [["Rb", "8c", 0.25, 0.25, 0.25], ["Zr", "4a", 0, 0, 0], ["At", "24e", 0.2508, 0, 0]], "relaxed_in": "r²SCAN+rVV10", "starting_structure": "a guess, made by putting other elements into another crystal's structure, with its cell estimated from like compounds, by learned potentials and a fit to DFT's volumes"}, "ground_state": {"method": "r²SCAN+rVV10", "program": "dft", "energy_above_hull_meV_per_atom": 0, "band_gap_eV": 1.56, "band_gap_with_spin_orbit_eV": 1.07, "magnetic_order": "none"}, "run_times": {"this_property": ["HSE06 single point with band energies (9 atoms, 3×3×3 k-mesh, bands at 3 k-points): 38 s on 16 vCPUs (Intel Xeon).", "HSE06 single point (9 atoms, 2×2×2 k-mesh): 9 s on 16 vCPUs (Intel Xeon).", "HSE06+SOC single point (9 atoms, 2×2×2 k-mesh): 1.8 min on 16 vCPUs (Intel Xeon).", "Together these used 41 vCPU-minutes."]}}